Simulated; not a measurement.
{"title": "Native point defects in Al", "crystal": {"formula": "Al", "structure": "fcc", "space group": "Fm-3m (225)", "r²SCAN conventional cell's edges in Å, and its angles": [3.995, 3.995, 3.995, 90.0, 90.0, 90.0]}, "method": "Plane-wave PAW DFT in our DFT code, in a periodic cell of 108 sites, at the perfect crystal's lattice at 0 K, with no spin–orbit coupling or zero-point energy. The learned potential PET-MAD proposed the starting structures, and gives none of the values. Structures and vibrations are r²SCAN's, without spin, with 0.25 eV of Gaussian smearing and k-points about 0.19 Å⁻¹ apart. Energies are single points on an interpolated mesh that is three times as fine, extrapolated from 0.15 eV of smearing to none, each with a search for lower electronic and magnetic states at 0.37 Å⁻¹. PBEsol and RPBE take those structures, scaled to their own volumes of the crystal. The smooth cutoff's middle is 360 eV in r²SCAN and 360 eV in the others. Each energy is corrected to zero pressure, by r²SCAN's stress and bulk modulus.", "lab_check": "This method missed its lab check. The main method differed from the measured values of 12 energies of vacancies' formation and migration by 12% on average; 5 elements' activation energies of self-diffusion by 3% on average; 5 elements' diffusion coefficients at high temperatures by a factor of 6.9 on average (all too low); 7 tracers' activation energies in compounds by 27% on average (5 too high); and 4 tracers' diffusion coefficients in compounds by a factor of 110 on average (all too low). Those are in Al, Co, Cu, Mo, MoSi2, Ni2Si, Ni3Al, NiAl, TiAl and W, and we found no firm value for Ru, Rh or Ir. Only the compounds' tracers were outside our limits. Compounds were taken as exactly stoichiometric, though a slight excess of one element can move their energies by more than these misses.", "our_tests": "In r²SCAN, in five or six crystals of high symmetry, cells of over twice the size moved 24 single defects' formation energies by 2% on average (0.13 eV at most), and 10 vacancies' barriers by 2% (0.08 eV). One of those cells' 9 searches for an interstitial missed its lowest form, by 0.2 eV. Denser k-points moved such energies by under 1% on average, and prefactors by up to threefold. A second search, on another potential, repeated 20 of 20 defects' barriers, and VASP's single points differed on 13 by under 1% on average (0.04 eV at most). A search can still miss a lower form or route. ", "about": "Defects are dilute and in equilibrium, which a real film may be far from at 400 °C or less. All methods take their entropies from r²SCAN's classical harmonic vibrations, with any under 1.0 THz raised to that, and with an even thermal expansion to first order. Electrons' and spins' entropies are left out. Lengths are in Å, volumes in Å³, charges in e and moments in μB. Bader charges are rough, and are left out where the program found their basins unstable.", "search": "Each unlike site's vacancy was shaken, and an extra atom was tried in the holes and as dumbbells. DFT relaxed the lowest few of each.", "supercell": [[0.0, 11.9846, 0.0], [0.0, 0.0, 11.9846], [11.9846, 0.0, 0.0]], "perfect crystal, in r²SCAN": {"Al": {}}, "sets of far-apart defects that keep the composition, eV": {"Al's vacancy and interstitial": {"r²SCAN": 4.13, "PBEsol": 3.61, "RPBE": 3.31}}, "defects": [{"defect": "Al vacancy", "pure": {"formation energy, eV": {"r²SCAN": 0.73, "PBEsol": 0.77, "RPBE": 0.65}, "log10 of its share of the sites at 400 °C": {"r²SCAN": -4.9, "PBEsol": -5.2, "RPBE": -4.3}}, "r²SCAN relaxation volume": -4.0, "r²SCAN formation entropy, in k": 1.3, "in r²SCAN": {"parts": [{"part": "Al vacancy", "neighbours": {"Al": "12 at 2.79"}, "neighbours in the perfect cell": {"Al": "12 at 2.82"}}]}, "structure": {"elements, in order": "Al107", "positions": [[9.9641, 1.9746, 0.0001], [9.9638, 0.0002, 1.9744], [3.9946, -0.0002, 0.0], [6.015, 1.9747, -0.0003], [7.9898, 3.9955, 0.0], [9.9862, 5.9924, 0.0001], [6.0156, -0.0001, 1.9742], [7.9897, 1.9747, 1.9744], [9.9876, 3.9949, 1.9979], [7.9898, 0.0001, 3.9955], [9.9876, 1.9979, 3.9949], [9.9862, 0.0, 5.9923], [0.0004, -0.0001, 0.0001], [1.9974, 1.9963, 0.0001], [4.0032, 3.9864, 0.0], [5.9934, 5.9923, 0.0], [7.9897, 7.9896, 0.0], [9.9638, 10.0106, -0.0001], [1.9975, 0.0, 1.9964], [3.9949, 1.9978, 1.9979], [5.9919, 3.9949, 1.9978], [7.9898, 5.9924, 1.9963], [9.9875, 7.9899, 1.9979], [4.0035, -0.0001, 3.9863], [5.9921, 1.9977, 3.9949], [7.9899, 3.9864, 3.9864], [9.9868, 5.9924, 3.9932], [5.9934, -0.0001, 5.9923], [7.9899, 1.9963, 5.9924], [9.9869, 3.9931, 5.9923], [7.9898, -0.0001, 7.9892], [9.9877, 1.9978, 7.9897], [9.9644, 0.0, 10.01], [-0.0085, 3.9864, 0.0001], [1.9973, 5.9924, 0.0001], [4.0032, 7.9981, 0.0], [6.0152, 10.01, -0.0001], [0.0, 1.9978, 1.9979], [1.9975, 3.9932, 1.9971], [3.9965, 5.9922, 1.997], [5.9918, 7.9896, 1.9978], [7.9897, 10.0107, 1.9738], [-0.0085, -0.0001, 3.9864], [1.9974, 1.9969, 3.9932], [3.9938, 3.9959, 3.9959], [5.9928, 5.9922, 3.9931], [7.9898, 7.9984, 3.9862], [9.9877, 9.9869, 3.9949], [1.9976, -0.0001, 5.9922], [3.9966, 1.9969, 5.9922], [5.9929, 3.9931, 5.9923], [7.9898, 5.9923, 5.9922], [9.9868, 7.9914, 5.9923], [4.0034, -0.0001, 7.9981], [5.992, 1.9977, 7.9897], [7.9898, 3.9865, 7.9982], [9.9868, 5.9923, 7.9914], [6.0155, -0.0003, 10.0103], [7.9897, 1.9743, 10.0101], [9.9875, 3.9949, 9.9868], [-0.0086, 7.9984, 0.0001], [1.9975, 9.9882, 0.0001], [-0.0017, 5.9923, 1.9971], [1.9973, 7.9914, 1.9971], [3.9948, 9.9868, 1.9979], [0.0013, 3.9959, 3.996], [1.9975, 5.9923, 3.9924], [3.9937, 7.9885, 3.9959], [5.9921, 9.9867, 3.9948], [-0.0016, 1.9969, 5.9924], [1.9976, 3.9924, 5.9923], [3.9974, 5.9922, 5.9923], [5.9928, 7.9913, 5.9922], [7.9899, 9.9882, 5.9922], [-0.0084, -0.0002, 7.9983], [1.9974, 1.9969, 7.9914], [3.9938, 3.9959, 7.9887], [5.9928, 5.9922, 7.9915], [7.9898, 7.9983, 7.9982], [9.9878, 9.9867, 7.9896], [1.9974, 0.0, 9.9883], [3.9948, 1.9977, 9.9867], [5.9919, 3.9949, 9.9867], [7.9898, 5.9924, 9.9883], [9.9876, 7.9898, 9.9868], [0.0, 9.9869, 1.9979], [0.0012, 7.9886, 3.9961], [1.9975, 9.9876, 3.9932], [-0.0023, 5.9921, 5.9924], [1.9975, 7.9922, 5.9923], [3.9966, 9.9875, 5.9922], [0.0012, 3.9959, 7.9887], [1.9975, 5.9922, 7.9923], [3.9937, 7.9886, 7.9886], [5.9919, 9.9866, 7.9895], [0.0, 1.9978, 9.9869], [1.9974, 3.9932, 9.9877], [3.9965, 5.9923, 9.9876], [5.9918, 7.9896, 9.9867], [7.9899, 10.0101, 10.0099], [-0.0015, 9.9875, 5.9923], [0.0012, 7.9885, 7.9888], [1.9975, 9.9875, 7.9914], [-0.0017, 5.9922, 9.9878], [1.9974, 7.9914, 9.9877], [3.9948, 9.9868, 9.9867], [0.0001, 9.9867, 9.9868]]}}, {"defect": "Al interstitial", "pure": {"formation energy, eV": {"r²SCAN": 3.4, "PBEsol": 2.84, "RPBE": 2.66}, "log10 of its share of the sites at 400 °C": {"r²SCAN": -20.4, "PBEsol": -16.3, "RPBE": -14.9}}, "r²SCAN relaxation volume": 34.3, "r²SCAN formation entropy, in k": 10.4, "in r²SCAN": {"parts": [{"part": "Al interstitial", "neighbours": {"Al": "1 at 2.36, 4 at 2.49, 1 at 2.78, 4 at 2.95"}}], "dumbbell": "Al and Al share Al's site, 2.36 Å apart along about ⟨100⟩.", "other atoms far off any site, with that distance": [["Al", 1.18]]}, "structure": {"elements, in order": "Al109", "positions": [[10.1391, 2.2887, 0.0], [10.1394, 0.0, 2.2887], [4.0279, -0.0002, -0.0001], [5.8407, 2.288, 0.0001], [7.9897, 4.0272, 0.0], [9.9993, 5.992, -0.0001], [5.8404, 0.0004, 2.288], [7.99, 1.9094, 1.9093], [9.9849, 4.0252, 2.0379], [7.9896, 0.0004, 4.0271], [9.985, 2.0383, 4.0251], [9.9992, 0.0001, 5.9922], [-0.032, -0.0007, 0.0], [1.9975, 1.992, 0.0001], [3.9189, 4.0677, 0.0001], [5.9802, 5.992, -0.0001], [7.9896, 7.9578, -0.0001], [10.1393, 9.6961, -0.0002], [1.9976, 0.0001, 1.9923], [3.9592, 2.0255, 2.0252], [5.9947, 4.0251, 2.0379], [7.9896, 5.9925, 2.0013], [9.9849, 7.9599, 2.0379], [3.9189, 0.0003, 4.0679], [5.9946, 2.0381, 4.0249], [7.9898, 3.9811, 3.9809], [9.9779, 5.9926, 4.0131], [5.9802, 0.0001, 5.9921], [7.9897, 2.0016, 5.9924], [9.9779, 4.0134, 5.9924], [7.9896, 0.0, 7.9575], [9.985, 2.0379, 7.9599], [10.1388, -0.0008, 9.696], [0.0764, 4.068, 0.0001], [1.9975, 5.9923, 0.0], [3.919, 7.9165, 0.0], [5.84, 9.6964, 0.0], [0.0356, 2.0253, 2.0251], [1.9975, 4.01, 2.0141], [3.998, 5.9924, 2.0182], [5.9945, 7.96, 2.0379], [7.99, 10.0767, 1.9083], [0.0761, 0.0001, 4.0681], [1.9975, 2.0143, 4.0099], [3.9954, 4.0081, 4.0078], [6.0015, 5.9925, 4.0132], [7.9896, 8.004, 3.9807], [9.9848, 9.9467, 4.025], [1.9974, 0.0002, 5.9925], [3.9978, 2.0184, 5.9924], [6.0015, 4.0132, 5.9923], [7.9896, 5.9926, 5.9923], [9.9781, 7.9714, 5.9922], [3.919, 0.0001, 7.9168], [5.9943, 2.0379, 7.9598], [7.9897, 3.9809, 8.0039], [9.978, 5.9925, 7.9714], [5.8404, -0.0002, 9.6964], [7.9895, 1.9089, 10.0757], [9.9849, 4.0251, 9.9466], [0.076, 7.9166, -0.0001], [1.9978, 9.9922, 0.0], [-0.003, 5.9925, 2.0182], [1.9975, 7.9749, 2.0141], [3.9592, 9.9598, 2.0253], [-0.0004, 4.008, 4.0077], [1.9976, 5.9925, 3.9979], [3.9952, 7.9769, 4.0078], [5.9946, 9.9469, 4.0248], [-0.0031, 2.0184, 5.9924], [1.9976, 3.9982, 5.9923], [3.994, 5.9923, 5.9923], [6.0013, 7.9714, 5.9922], [7.9897, 9.9833, 5.9922], [0.0757, 0.0, 7.9167], [1.9975, 2.0142, 7.9749], [3.9953, 4.008, 7.9769], [6.0014, 5.9923, 7.9714], [7.9896, 8.0039, 8.0038], [9.9848, 9.9465, 7.9594], [1.9975, 0.0, 9.9923], [3.9593, 2.0252, 9.9597], [5.9946, 4.0249, 9.9468], [7.9896, 5.9924, 9.9832], [9.9848, 7.9597, 9.9465], [0.0357, 9.9594, 2.0251], [-0.0002, 7.977, 4.0078], [1.9975, 9.9708, 4.0097], [0.001, 5.9924, 5.9923], [1.9976, 7.9868, 5.9923], [3.9979, 9.9666, 5.9922], [-0.0003, 4.0079, 7.9769], [1.9974, 5.9924, 7.9867], [3.9952, 7.9768, 7.9767], [5.9946, 9.9467, 7.9597], [0.0355, 2.0249, 9.9597], [1.9975, 4.0098, 9.9706], [3.9978, 5.9922, 9.9664], [5.9944, 7.9596, 9.9467], [7.9895, 10.0764, 10.0765], [-0.0029, 9.9665, 5.9922], [-0.0002, 7.9769, 7.9767], [1.9974, 9.9707, 7.9748], [-0.003, 5.9923, 9.9664], [1.9975, 7.9747, 9.9705], [3.9591, 9.9593, 9.9592], [0.0357, 9.9593, 9.9593], [9.1704, 0.0, 0.0003], [6.8104, -0.0004, -0.0002]]}}], "run_times": ["r²SCAN relaxation of the crystal, and its stresses in each functional, in our DFT code (1 atoms): 11 s on 16 vCPUs (AMD EPYC).", "r²SCAN relaxation in our DFT code, 3 runs (107 to 109 atoms): 6 to 10 s each on one H200.", "r²SCAN single point, with a search for lower electronic states, in our DFT code (108 atoms): 62 s on 16 vCPUs (AMD EPYC).", "PBEsol single point, with a search for lower electronic states, in our DFT code, 3 runs (107 to 109 atoms): 9 to 10 s each on one H200.", "RPBE single point, with a search for lower electronic states, in our DFT code, 3 runs (107 to 109 atoms): 12 to 16 s each on one H200.", "r²SCAN vibrations in our DFT code, 4 runs (107 to 109 atoms): 8 to 48 s each on one H200.", "search for forms on a learned potential, 2 runs (107 to 109 atoms): 31 to 92 s each on 16 vCPUs (AMD EPYC).", "r²SCAN single points on proposed structures in our DFT code, 2 runs (107 to 109 atoms): 9 to 10 s each on one H200.", "r²SCAN single point, with a search for lower electronic states, in our DFT code, 2 runs (107 to 109 atoms): 11 to 12 s each on one H200."]}